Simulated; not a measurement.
{"formula": "AuTi2S4", "space_group": "Fd-3m", "property": "magnetic ground state among collinear orders", "method": {"name": "r²SCAN", "program": "dft", "known_error": "On metals with no moment on V to Ni or in an f shell in our tests, it told rightly whether a magnet has a net moment or is an antiferromagnet in 4 of 7, gave moments to 7 of 18 that have no magnetic order, and made weak magnets' moments several times too large. Its competing phases and elements may have used any of our builds. Put on one zero, their energies agreed within 0.13 meV per atom in nine of ten, but about one magnetic run in fifty ended in another state."}, "notes": ["The moments are spins alone, and a site's is that within a sphere whose radius is about 0.4 of its atom's shortest bond.", "The values with spin–orbit coupling rest on a further run, with no atom moved and the spins started along c. All the others leave it out.", "The polarisation is averaged over about 0.1 eV.", "Without a U, r²SCAN can turn an insulating sulfide or selenide with moments into a metal, as r²SCAN did GaV₄S₈ in our tests, though most such metals had no gap in HSE06 either."], "caution": "Some of these results are doubtful; see the notes after them.", "values": {"magnetic_order": "ferromagnetic", "kind_of_order_is_decided_in_this_method": true, "net_moment_μB_per_formula_unit": 0.89, "magnetisation_T": 0.077, "site_moments_μB": {"Ti": 0.37}, "spin_polarisation_at_fermi_level_percent": 69, "with_spin_orbit": {"sizes_of_spin_moments_μB": {"Ti": 0.35}, "net_spin_moment_μB_per_formula_unit": 0.8}, "without_it_on_the_same_k_points": {"sizes_of_spin_moments_μB": {"Ti": 0.22}, "net_spin_moment_μB_per_formula_unit": 0.5}, "list_of_orders": [{"order": "parallel spins", "energy_meV_per_magnetic_atom": 0}, {"order": "spins opposed in none of the Ti–Ti pairs at 3.63 Å and half at 6.28 Å (0.3 μB on only 3/4 of the Ti)", "energy_meV_per_magnetic_atom": 8.8}, {"order": "spins opposed in 1/3 of the Ti–Ti pairs at 3.63 Å and 2/3 at 6.28 Å (0.2 μB on Ti)", "energy_meV_per_magnetic_atom": 12.0}, {"order": "no moments", "energy_meV_per_magnetic_atom": 13.2}]}, "structure": {"origin_choice": 2, "cell": {"a": 10.26}, "sites": [["Au", "8a", 0.125, 0.125, 0.125], ["Ti", "16d", 0.5, 0.5, 0.5], ["S", "32e", 0.2607, 0.2607, 0.2607]], "relaxed_in": "r²SCAN", "starting_structure": "a guess, made by putting other elements into another crystal's structure, and relaxing or resizing it with learned potentials"}, "ground_state": {"method": "r²SCAN", "program": "dft", "energy_above_hull_meV_per_atom": 88}, "notes_on_the_results": {"notes": ["By their coarse meshes of k-points, the list's energies can be several meV off.", "DFT often gives a metal weak moments that the real one lacks, so this one's may not be real.", "This is the lowest state found from six collinear starts. The list's distances and energies, per Ti, are from rougher runs with fewer k-points, on the structure relaxed from parallel spins. With the full k-points, and relaxed only where that promised a gain, the best other state lies 10.9 meV per Ti higher.", "Its states at the Fermi level have no value with spin–orbit coupling, since the ground state and the further runs with it and without it don't all have the same net moment, which may or may not be the coupling's doing."]}}